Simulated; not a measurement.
{"formula": "GdTa6Cl18", "space_group": "R-3", "property": "magnetic ground state among collinear orders", "method": {"name": "r²SCAN+rVV10", "program": "dft", "known_error": "On compounds whose moments are Gd's in our tests, it told rightly whether a magnet has a net moment or is an antiferromagnet in 74 of 88, and gave a net moment to 14 of the 68 antiferromagnets. Its competing phases and elements may have used any of our builds. Put on one zero, their energies agreed within 0.13 meV per atom in nine of ten, but about one magnetic run in fifty ended in another state."}, "notes": ["The moments are spins alone, and a site's is that within a sphere whose radius is about 0.4 of its atom's shortest bond.", "The values with spin–orbit coupling rest on a further run, with no atom moved and the spins started along c. All the others leave it out."], "caution": "Some of these results are doubtful; see the notes after them.", "structure": {"cell": {"a": 9.24, "c": 25.341}, "sites": [["Gd", "3a", 0, 0, 0], ["Ta", "18f", 0.0391, 0.1977, 0.5468], ["Cl", "18f", 0.033, 0.2515, 0.9393], ["Cl", "18f", 0.0569, 0.2472, 0.1672], ["Cl", "18f", 0.0457, 0.2324, 0.39]], "relaxed_in": "r²SCAN+rVV10", "starting_structure": "a guess, made by putting other elements into another crystal's structure, and relaxing or resizing it with learned potentials"}, "values": {"magnetic_order": "ferromagnetic", "kind_of_order_is_decided_in_this_method": false, "net_moment_μB_per_formula_unit": 8.0, "magnetisation_T": 0.15, "site_moments_μB": {"Gd": 6.95, "Ta": 0.06}, "with_spin_orbit": {"sizes_of_spin_moments_μB": {"Gd": 6.92}, "net_spin_moment_μB_per_formula_unit": 7.97}, "without_it_on_the_same_k_points": {"sizes_of_spin_moments_μB": {"Gd": 6.95}, "net_spin_moment_μB_per_formula_unit": 8.0}, "list_of_orders": [{"order": "spins opposed in 2/3 of the Gd–Gd pairs at 9.24 Å and 2/3 at 9.99 Å", "energy_meV_per_magnetic_atom": -0.5}, {"order": "spins opposed in 2/3 of the Gd–Gd pairs at 9.24 Å and 1/3 at 9.99 Å", "energy_meV_per_magnetic_atom": -0.1}, {"order": "spins opposed in none of the Gd–Gd pairs at 9.24 Å and all at 9.99 Å", "energy_meV_per_magnetic_atom": -0.1}, {"order": "parallel spins", "energy_meV_per_magnetic_atom": 0}]}, "ground_state": {"method": "r²SCAN+rVV10", "program": "dft", "energy_above_hull_meV_per_atom": 0}, "notes_on_the_results": {"notes": ["By their coarse meshes of k-points, the list's energies can be several meV off.", "The magnetic order is undecided, since the lowest states are too close to rank with confidence. One of them has opposed spins and no net moment, and the values are for another. The spins lie 9.2 Å or more apart and hardly couple, so they would be paramagnetic at all but the lowest temperatures.", "No state is clearly lower than this one, of those found from four collinear starts. The list's distances and energies, per Gd, are from rougher runs with fewer k-points, on the structure relaxed from parallel spins. With the full k-points, and relaxed only where that promised a gain, the best other state lies 0.6 meV per Gd lower. That is so slight that parallel spins are shown by convention.", "In r²SCAN+rVV10, a gap as narrow as this crystal's is often half the real one, or less."]}}